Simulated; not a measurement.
{"property": "how strain changes a point defect's energies", "host": "zinc-blende GaSb", "formula": "GaSb", "defect": "a vacancy of Ga paired with an interstitial H", "symbol": "v_Ga–H_i", "method": "Plane-wave PAW DFT, in a supercell of 256 sites with one k-point away from Γ, Gaussian smearing of 0.01 eV and no symmetry, at 0 K and without vibrations, dispersion or spin–orbit coupling. Each charge starts from its own lowest site, structure and spin, which a search of many sites, rebonded shapes and random moves had found in r²SCAN and HSE06, without strain and with an older build. HSE06 relaxed the atoms to 0.005 eV/Å without strain, and to 0.01 at each strain of the series. DD-r²SCAN and r²SCAN each moved the atoms again, without strain. Each method has its own lattice and elastic constants, and its cutoff's middle is 510 eV in HSE06, 570 eV in DD-r²SCAN and 570 eV in r²SCAN. DD-r²SCAN is a dielectric-dependent global hybrid on r²SCAN, whose 6.5% of exact exchange is the inverse of r²SCAN's optical permittivity. Each relaxed cell was searched for lower electronic states, with an open shell's net spin held. A strained one starts from the unstrained structure and magnetic order, so another form may come lower under strain. Dipoles come from the stress less the perfect supercell's, averaged over the defect's own symmetry. Charged formation energies have Kumagai and Oba's correction, with r²SCAN's static permittivity and its slope in the strain. Their dipoles take the band edge's own slope, in place of the program's estimated offset.", "known_error": "Against measurements, and as a share of their mean size, HSE06 missed the volumes of 12 dopants in Si, Ge, GaAs and diamond by 20% on average, the pressure shifts of 16 levels in Si, Ge, GaAs and InP by 19%, and the traceless dipoles of 6 defects in Si and diamond by 26%, with every clear sign right. Most of those levels' shifts are largely the band's own. No other host was checked, and so no oxide or nitride.", "definitions": "Strain and stress are positive in tension. The conventional cell's a lies along x and its b in the plane of x and y, and tensors are listed as xx, yy, zz, yz, xz and xy. The elastic dipole is minus the formation energy's slope in the strain, with the atoms' chemical potentials fixed. The relaxation volume is that energy's slope in the pressure, where 1 Å³ is 6.24 meV/GPa. It's the crystal's change of volume at a fixed number of sites. An atom's listed neighbours are only its nearest, and may leave out bonds that are over about a tenth longer. So these volumes and the series leave out the new site that a vacancy's atom may take elsewhere, which its formation volume and enthalpy would include. A charged defect's values depend on where its electrons go, and have the Fermi level tied to the valence band's top unless they name the conduction band. Where a strain splits either edge, dipoles and slopes take its mean, while the series takes the highest valence state and the lowest conduction one. Under biaxial strain the crystal is a film on the named plane with a free face, and under uniaxial stress a bar along the named direction with free sides, both by linear elasticity. Slopes are for the printed orientation under each equivalent plane or direction. The series takes at each sign the one that lowers the energy most, as if the defect could turn. Each charge is oriented and turned by itself, so the difference of two charges' printed slopes needn't be a level's.", "notes": [], "host_crystal": {"space_group": "F-43m", "a_b_c_Å": {"HSE06": [6.141, 6.141, 6.141], "DD-r²SCAN": [6.122, 6.122, 6.122], "r²SCAN": [6.132, 6.132, 6.132]}, "volume_per_atom_Å3": {"HSE06": 28.94, "DD-r²SCAN": 28.68, "r²SCAN": 28.82}, "bulk_modulus_GPa": {"HSE06": 54, "DD-r²SCAN": 55, "r²SCAN": 54}, "elastic_constants_in_HSE06_GPa": {"C11": 87, "C12": 37, "C44": 44}, "band_gap_eV": {"HSE06": 0.73, "DD-r²SCAN": 0.73, "r²SCAN": 0.42}, "gap_under_pressure_meV_per_GPa": {"HSE06": 152.6, "DD-r²SCAN": 144.9, "r²SCAN": 141.1}, "dipole_to_add_per_unit_charge_for_the_conduction_band_in_HSE06_eV": [8.2, 8.2, 8.2, 0.0, 0.0, 0.0]}, "states": [{"charge": -1, "net_spin_μB": 1, "structure_in_HSE06": {"point_group_within_0.04_Å": "m", "in_words": "One H has 1 Sb at 1.70 Å, and lies 1.19 Å from a site of Ga, which in the perfect crystal has 4 neighbours at a mean 2.66 Å. The host's other largest moves are Sb by 0.32 Å and Sb by 0.32 Å. The largest moments, in μB, are 0.31 on Sb.", "nearest_atoms_Å": ["H 0.00 0.00 0.00", "Sb -0.97 0.97 0.99", "Sb -0.64 -2.10 -2.00", "Sb 2.10 0.64 -2.00", "Sb 2.14 -2.14 0.71"]}, "Bader_charges_and_volumes_in_HSE06": "H -0.27 e and 8.7 Å³; the perfect host's Ga +0.44 e and 20.6 Å³; the perfect host's Sb -0.44 e and 37.3 Å³", "elastic_dipole_eV": {"HSE06": [-3.3, -3.3, -5.4, 1.9, -1.9, 1.4], "DD-r²SCAN": [-3.2, -3.2, -5.3, 1.9, -1.9, 1.5], "r²SCAN": [-3.4, -3.4, -5.4, 1.8, -1.8, 1.5]}, "relaxation_volume_Å3": {"HSE06": -11.9, "DD-r²SCAN": -11.5, "r²SCAN": -12.2}, "relaxation_volume_with_the_Fermi_level_at_the_conduction_band_Å3": {"HSE06": -36.4, "DD-r²SCAN": -34.7, "r²SCAN": -34.8}, "slopes_of_the_formation_energy": {"meV_per_%_of_biaxial_strain": {"(0 0 1)": {"HSE06": 21, "DD-r²SCAN": 20, "r²SCAN": 21}, "(0 1 0), (1 0 0)": {"HSE06": 59, "DD-r²SCAN": 58, "r²SCAN": 59}}, "meV_per_%_of_strain_under_uniaxial_stress": {"[1 1 0]": {"HSE06": -4, "DD-r²SCAN": -6, "r²SCAN": -5}, "[1 -1 0]": {"HSE06": 24, "DD-r²SCAN": 25, "r²SCAN": 25}, "[1 0 -1], [0 1 1]": {"HSE06": 9, "DD-r²SCAN": 9, "r²SCAN": 10}, "[0 1 -1], [1 0 1]": {"HSE06": 48, "DD-r²SCAN": 48, "r²SCAN": 48}}}}, {"charge": -2, "net_spin_μB": 0, "structure_in_HSE06": {"point_group_within_0.04_Å": "3m", "in_words": "One H has 1 Sb at 1.70 Å, and lies 1.17 Å from a site of Ga, which in the perfect crystal has 4 neighbours at a mean 2.66 Å. The host's other largest moves are Sb by 0.31 Å, Sb by 0.31 Å and Sb by 0.31 Å.", "nearest_atoms_Å": ["H 0.00 0.00 0.00", "Sb 0.98 -0.98 0.98", "Sb -2.04 2.04 0.67", "Sb -2.04 -0.67 -2.04", "Sb 0.67 2.04 -2.04"]}, "Bader_charges_and_volumes_in_HSE06": "H -0.25 e and 8.3 Å³", "elastic_dipole_eV": {"HSE06": [-4.1, -4.1, -4.1, 0.4, -0.4, 0.4], "DD-r²SCAN": [-3.9, -3.9, -3.9, 0.5, -0.5, 0.5], "r²SCAN": [-4.0, -4.0, -4.0, 0.5, -0.5, 0.5]}, "relaxation_volume_Å3": {"HSE06": -12.1, "DD-r²SCAN": -11.4, "r²SCAN": -12.0}, "relaxation_volume_with_the_Fermi_level_at_the_conduction_band_Å3": {"HSE06": -61.0, "DD-r²SCAN": -57.8, "r²SCAN": -57.2}, "slopes_of_the_formation_energy": {"meV_per_%_of_biaxial_strain": {"(0 0 1), (0 1 0), (1 0 0)": {"HSE06": 47, "DD-r²SCAN": 45, "r²SCAN": 46}}, "meV_per_%_of_strain_under_uniaxial_stress": {"[1 1 0], [1 0 -1], [0 1 1]": {"HSE06": 19, "DD-r²SCAN": 17, "r²SCAN": 17}, "[1 -1 0], [0 1 -1], [1 0 1]": {"HSE06": 27, "DD-r²SCAN": 27, "r²SCAN": 27}}}}], "levels": [{"transition": "(-1/-2)", "above_the_valence_band_eV": {"HSE06": 0.23, "DD-r²SCAN": 0.23, "r²SCAN": 0.14}, "growth_of_its_distance_from_the_valence_band_meV_per_GPa": {"HSE06": -1, "DD-r²SCAN": 0, "r²SCAN": 1}, "growth_of_its_distance_from_the_conduction_band_meV_per_GPa": {"HSE06": 154, "DD-r²SCAN": 145, "r²SCAN": 140}}], "agreement_of_the_methods": "Each of the defect's volumes and slopes has 3 methods. Of the 13 that aren't close to zero, they agree on every sign, and their range is a median 6% of the largest size.", "series_in_HSE06": {"hydrostatic_pressure": {"volume_change_%": [-1.5, 0.0, 1.5], "pressure_GPa": [0.83, 0.0, -0.77], "band_gap_eV": [0.858, 0.734, 0.611], "charge_-1": {"change_in_formation_energy_meV": [-68, 0, 51], "mean_distance_from_H_to_its_1_nearest_Sb_Å": [1.696, 1.697, 1.699]}, "charge_-2": {"change_in_formation_energy_meV": [-69, 0, 53], "mean_distance_from_H_to_its_1_nearest_Sb_Å": [1.697, 1.699, 1.699]}, "(-1/-2)_above_the_valence_band_eV": [0.23, 0.232, 0.234]}, "biaxial_strain_on_(0 0 1)_unless_another_is_named": {"strain_%": [-2.0, -1.0, 0.0, 1.0, 2.0], "stress_GPa": [-2.0, -0.96, 0.0, 0.9, 1.73], "volume_change_per_unit_strain": 1.16, "band_gap_eV": [0.836, 0.788, 0.734, 0.565, 0.399], "rise_of_the_valence_top_beyond_its_mean_slope_meV": [83, 40, 0, 73, 143], "what_spin–orbit_coupling_would_add_to_that_rise_meV": [4, 1, 0, -34, -59], "charge_-1": {"plane": ["(0 1 0)", "(0 1 0)", null, "(0 0 1)", "(0 0 1)"], "change_in_formation_energy_meV": [-297, -132, 0, -62, -136], "mean_distance_from_H_to_its_1_nearest_Sb_Å": [1.698, 1.697, 1.697, 1.699, 1.7]}, "charge_-2": {"change_in_formation_energy_meV": [-294, -136, 0, -107, -223], "mean_distance_from_H_to_its_1_nearest_Sb_Å": [1.697, 1.698, 1.699, 1.7, 1.701]}, "(-1/-2)_above_the_valence_band_eV": [0.235, 0.229, 0.232, 0.187, 0.145]}, "uniaxial_stress_along_[1 1 0]_unless_another_is_named": {"strain_%": [-1.0, 0.0, 1.0], "stress_GPa": [-0.93, 0.0, 0.88], "volume_change_per_unit_strain": 0.56, "band_gap_eV": [0.717, 0.734, 0.654], "rise_of_the_valence_top_beyond_its_mean_slope_meV": [61, 0, 34], "what_spin–orbit_coupling_would_add_to_that_rise_meV": [-27, 0, -6], "charge_-1": {"direction": ["[0 1 -1]", null, "[1 1 0]"], "change_in_formation_energy_meV": [-138, 0, -40], "mean_distance_from_H_to_its_1_nearest_Sb_Å": [1.698, 1.697, 1.697]}, "charge_-2": {"direction": ["[1 -1 0]", null, "[1 1 0]"], "change_in_formation_energy_meV": [-152, 0, -51], "mean_distance_from_H_to_its_1_nearest_Sb_Å": [1.698, 1.699, 1.699]}, "(-1/-2)_above_the_valence_band_eV": [0.218, 0.232, 0.22]}}, "run_times": ["HSE06 relaxation and search for lower states of the perfect supercell, in the DFT code (256 atoms): 140 s on one H200.", "HSE06 relaxation and search for lower states, in the DFT code, 2 runs (256 atoms): 171 to 378 s each on one H100.", "HSE06 relaxations and searches for lower states under strain of the perfect supercell, in the DFT code, 4 runs (256 atoms): 261 to 527 s each on one H200.", "HSE06 relaxations and searches for lower states under strain of the perfect supercell, in the DFT code, 2 runs (256 atoms): 297 to 571 s each on one H100.", "HSE06 relaxations and searches for lower states under strain, in the DFT code, 2 runs (256 atoms): 1,278 to 1,447 s each on one H100.", "DD-r²SCAN relaxation and search for lower states of the perfect supercell, in the DFT code (256 atoms): 174 s on one H200.", "DD-r²SCAN relaxation and search for lower states, in the DFT code, 2 runs (256 atoms): 206 to 224 s each on one H100.", "r²SCAN relaxation and search for lower states of the perfect supercell, in the DFT code (256 atoms): 449 s on 32 vCPUs (AMD EPYC).", "r²SCAN relaxation and search for lower states, in the DFT code, 2 runs (256 atoms): 912 to 1,779 s each on 32 vCPUs (AMD EPYC 9755)."]}